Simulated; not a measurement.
{"series": "Ordered monolayers: R = 1H,1H,2H,2H-perfluorodecyl; α-quartz SiO₂(10-10) with 7.6 vicinal silanols per nm²; 2.55 molecules per nm²", "what_changes": "the head", "about": "These values are gathered from the members' own records, and the series may have further members that aren't given here. A pair of members is compared in the methods that have both. The methods disagree on it if two put it in opposite orders, each by more than any stated margin, and it's otherwise too close to tell if one is within that margin. Signs are counted likewise. A percentage is null where the mean size is within the margin. Agreement between methods doesn't show that they're right.", "quantities": [{"quantity": "the energy of the equation, per molecule, in eV", "methods_and_checks": ["Plane-wave PAW DFT in VASP 6.6.1, at 0 K with no vibrations. rev-vdW-DF2 relaxed the structures, and r²SCAN+rVV10, optB88-vdW and BEEF-vdW are single points on those. These calculations missed our marks against measured monolayers, as their changes of work function are off by 69 to 87%, mostly too negative, and their energies are unchecked. A second, harder search of 55 random layers found a packing over 0.1 eV lower for 3 of them, by up to 0.3 eV (16%). It moved their changes of work function, which depend strongly on the packing, by about 0.14 eV (12%) on average, and by up to 1.6 eV."], "members": [{"member": "O–H* + R–Si(OH)₃ → O–Si(OH)₂R* + H₂O", "rev-vdW-DF2": -1.08, "r²SCAN+rVV10": -1.29, "optB88-vdW": -1.6, "BEEF-vdW": -1.06}, {"member": "O–H* + R–SiMe₂(NMe₂) → O–SiMe₂R* + HNMe₂", "rev-vdW-DF2": -1.16, "r²SCAN+rVV10": -1.37, "optB88-vdW": -1.73, "BEEF-vdW": -1.27}], "agreement": {"margin": 0.1, "all methods": {"on_each_member's_sign": {"agree": 2, "disagree": 0}, "on_each_pair's_order": {"agree": 0, "disagree": 0, "too_close_to_tell": 1}}, "r²SCAN+rVV10 against rev-vdW-DF2": {"on_each_member's_sign": {"agree": 2, "disagree": 0}, "on_each_pair's_order": {"agree": 0, "disagree": 0, "too_close_to_tell": 1}, "mean_difference": -0.21, "mean_absolute_difference_as_percent_of_the_mean_size": 18.8, "mean_absolute_difference_in_changes_between_members_as_percent_of_their_mean_size": null}, "optB88-vdW against rev-vdW-DF2": {"on_each_member's_sign": {"agree": 2, "disagree": 0}, "on_each_pair's_order": {"agree": 0, "disagree": 0, "too_close_to_tell": 1}, "mean_difference": -0.545, "mean_absolute_difference_as_percent_of_the_mean_size": 48.7, "mean_absolute_difference_in_changes_between_members_as_percent_of_their_mean_size": null}, "BEEF-vdW against rev-vdW-DF2": {"on_each_member's_sign": {"agree": 2, "disagree": 0}, "on_each_pair's_order": {"agree": 0, "disagree": 0, "too_close_to_tell": 1}, "mean_difference": -0.045, "mean_absolute_difference_as_percent_of_the_mean_size": 5.8, "mean_absolute_difference_in_changes_between_members_as_percent_of_their_mean_size": null}}}, {"quantity": "the change of work function, in eV", "methods_and_checks": ["Plane-wave PAW DFT in VASP 6.6.1, at 0 K with no vibrations. rev-vdW-DF2 relaxed the structures, and r²SCAN+rVV10, optB88-vdW and BEEF-vdW are single points on those. These calculations missed our marks against measured monolayers, as their changes of work function are off by 69 to 87%, mostly too negative, and their energies are unchecked. A second, harder search of 55 random layers found a packing over 0.1 eV lower for 3 of them, by up to 0.3 eV (16%). It moved their changes of work function, which depend strongly on the packing, by about 0.14 eV (12%) on average, and by up to 1.6 eV."], "members": [{"member": "O–H* + R–Si(OH)₃ → O–Si(OH)₂R* + H₂O", "rev-vdW-DF2": 0.21, "r²SCAN+rVV10": 0.22, "optB88-vdW": 0.21, "BEEF-vdW": 0.23}, {"member": "O–H* + R–SiMe₂(NMe₂) → O–SiMe₂R* + HNMe₂", "rev-vdW-DF2": 0.15, "r²SCAN+rVV10": 0.17, "optB88-vdW": 0.15, "BEEF-vdW": 0.16}], "agreement": {"margin": 0.3, "all methods": {"on_each_member's_sign": {"agree": 0, "disagree": 0, "too_close_to_tell": 2}, "on_each_pair's_order": {"agree": 0, "disagree": 0, "too_close_to_tell": 1}}, "r²SCAN+rVV10 against rev-vdW-DF2": {"on_each_member's_sign": {"agree": 0, "disagree": 0, "too_close_to_tell": 2}, "on_each_pair's_order": {"agree": 0, "disagree": 0, "too_close_to_tell": 1}, "mean_difference": 0.015, "mean_absolute_difference_as_percent_of_the_mean_size": null, "mean_absolute_difference_in_changes_between_members_as_percent_of_their_mean_size": null}, "optB88-vdW against rev-vdW-DF2": {"on_each_member's_sign": {"agree": 0, "disagree": 0, "too_close_to_tell": 2}, "on_each_pair's_order": {"agree": 0, "disagree": 0, "too_close_to_tell": 1}, "mean_difference": 0.0, "mean_absolute_difference_as_percent_of_the_mean_size": null, "mean_absolute_difference_in_changes_between_members_as_percent_of_their_mean_size": null}, "BEEF-vdW against rev-vdW-DF2": {"on_each_member's_sign": {"agree": 0, "disagree": 0, "too_close_to_tell": 2}, "on_each_pair's_order": {"agree": 0, "disagree": 0, "too_close_to_tell": 1}, "mean_difference": 0.015, "mean_absolute_difference_as_percent_of_the_mean_size": null, "mean_absolute_difference_in_changes_between_members_as_percent_of_their_mean_size": null}}}]}